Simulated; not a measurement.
{"formula": "HfPN3", "space_group": "C2/c", "property": "Bader charges", "method": {"name": "r²SCAN, with Bader's analysis of the density", "program": "our DFT code", "known_error": "In our tests on over 100 crystals, our DFT code's and VASP's mean charges of an element differed by 0.01 e in the median, and by about 0.3 e at most, in perchlorates, where our DFT code's match a calculation with all the electrons."}, "notes": ["Sites are numbered by element in the order of the structure's list, and are given only where an element's atoms differ by 0.05 e or more.", "A Bader charge is not an oxidation state: in a salt it's usually smaller, and in an alloy it also counts how the atoms share the space.", "Our own script averages the atoms' charges, and gives any maximum of the density on a bond between two like atoms of a non-metal or metalloid to those atoms.", "The values leave out spin–orbit coupling.", "The remaining notes are on the crystal's structure and ground state.", "The gap in r²SCAN is typically 20 to 30% too narrow, by our tests."], "caution": "The crystal's structure or ground state is in some doubt; see the notes after the results.", "values": {"mean_charges_e": {"Hf": 2.53, "P": 3.58, "N": -2.04}, "charges_of_unlike_sites_e": {"N1": -2.02, "N2": -1.97, "N3": -2.12}, "mean_basin_volumes_Å3": {"Hf": 10.4, "P": 3.5, "N": 13.4}}, "structure": {"cell": {"a": 9.774, "b": 8.764, "c": 5.234, "beta": 105.22}, "sites": [["Hf", "4e", 0, 0.1021, 0.25], ["Hf", "4e", 0, 0.6748, 0.25], ["P", "8f", 0.2095, 0.4068, 0.2553], ["N", "8f", 0.1202, 0.1048, 0.6546], ["N", "8f", 0.1282, 0.2561, 0.1327], ["N", "8f", 0.1428, 0.4677, 0.5044]], "relaxed_in": "r²SCAN", "starting_structure": "a guess, made by putting other elements into another crystal's structure, and relaxing or resizing it with learned potentials"}, "ground_state": {"method": "r²SCAN", "program": "our DFT code", "energy_above_hull_meV_per_atom": 0, "magnetic_order": "none"}, "notes_on_the_results": {"notes": ["The remaining notes are on the crystal's structure and ground state.", "Started from a learned potential's guess instead, DFT relaxes the crystal into another form, with space group C2/c and 11.52 Å³ per atom, which is 8 meV per atom lower, and which the energy above the hull doesn't count."]}, "run_times": {"this_property": ["Our DFT code, r²SCAN single point with Bader charges (20 atoms, 180 k-points): 22 s on 16 vCPUs (AMD EPYC)."]}}